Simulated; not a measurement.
{"formula": "Ra2LuRuO6", "space_group": "Fm-3m", "property": "magnetic ground state among collinear orders", "method": {"name": "r²SCAN", "program": "dft", "known_error": "On insulators without a U in our tests, it told rightly whether a magnet has a net moment or is an antiferromagnet in 124 of 135, missed measured ordered moments by 0.4 μB on average, and gave an order to 9 of 22 that really have none."}, "notes": ["The moments are spins alone, and a site's is that within a sphere whose radius is about 0.4 of its atom's shortest bond. That holds only a third to three quarters of a 4d or 5d ion's spin.", "The values with spin–orbit coupling rest on a further run, with no atom moved and the spins started along c. All the others leave it out.", "Nearly all the compounds of Ra from which the hull is built are copies of like elements' compounds, so a missing competing phase is likelier than usual.", "The magnetic orders were compared without spin–orbit coupling, which is strong on Ru, and can change which is lowest."], "caution": "Some of these results are doubtful; see the notes after them.", "structure": {"cell": {"a": 8.373}, "sites": [["Ra", "8c", 0.25, 0.25, 0.25], ["Lu", "4a", 0, 0, 0], ["Ru", "4b", 0.5, 0.5, 0.5], ["O", "24e", 0.2639, 0, 0]], "relaxed_in": "r²SCAN", "starting_structure": "a guess, made by putting other elements into another crystal's structure, with its cell estimated from like compounds, by learned potentials and a fit to DFT's volumes"}, "values": {"magnetic_order": "antiferromagnetic", "kind_of_order_is_decided_in_this_method": true, "net_moment_μB_per_formula_unit": 0.0, "site_moments_μB": {"Ru": [1.56, -1.56], "O": [0.11, -0.11]}, "with_spin_orbit": {"sizes_of_spin_moments_μB": {"Ru": 1.55}}, "without_it_on_the_same_k_points": {"sizes_of_spin_moments_μB": {"Ru": 1.56}}, "list_of_orders": [{"order": "the ground state's order (spins opposed in 2/3 of the Ru–Ru pairs at 5.92 Å)", "energy_meV_per_magnetic_atom": -44}, {"order": "spins opposed in half of the Ru–Ru pairs at 5.92 Å", "energy_meV_per_magnetic_atom": -36}, {"order": "parallel spins", "energy_meV_per_magnetic_atom": 0}, {"order": "no moments", "energy_meV_per_magnetic_atom": 895}]}, "ground_state": {"method": "r²SCAN", "program": "dft", "energy_above_hull_meV_per_atom": 0}, "notes_on_the_results": {"notes": ["By their coarse meshes of k-points, the list's energies can be several meV off.", "Spins are opposed in 2/3 of the Ru–Ru pairs at 5.92 Å and in none at 8.37 Å. The spins form alternating (100) layers, 4.2 Å apart.", "This is the lowest state found from four collinear starts. The list's distances and energies, per Ru, are from rougher runs with fewer k-points, on the structure relaxed from parallel spins. With the full k-points, and relaxed only where that promised a gain, this state lies 44 meV per Ru below parallel spins. Relaxing this order promised next to no gain, so its structure is the one to which the parallel start relaxed. In the list, the state at +895 is a metal.", "Without a U, the gap in r²SCAN of a compound with moments on an open d shell can be several times too narrow."]}}